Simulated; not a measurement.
{"formula": "Fr5CuSb2", "space_group": "R-3m", "property": "Bader charges", "method": {"name": "r²SCAN+rVV10, with Bader's analysis of the density", "program": "our DFT code", "known_error": "In our tests on over 100 crystals, our DFT code's and VASP's mean charges of an element differed by 0.01 e in the median, and by about 0.3 e at most, in perchlorates, where our DFT code's match a calculation with all the electrons."}, "notes": ["A Bader charge is not an oxidation state: in a salt it's usually smaller, and in an alloy it also counts how the atoms share the space.", "Our own script averages the atoms' charges, and gives any maximum of the density on a bond between two like atoms of a non-metal or metalloid to those atoms.", "The values leave out spin–orbit coupling.", "The remaining notes are on the crystal's structure and ground state.", "Nearly all the compounds of Fr from which the hull is built are copies of like elements' compounds, so a missing competing phase is likelier than usual.", "Without spin–orbit coupling, a narrow gap in r²SCAN+rVV10 of a compound of Sb, Te, Hg or Tl can be too wide as well as too narrow."], "structure": {"cell": {"a": 6.521, "c": 29.644}, "sites": [["Fr", "3a", 0, 0, 0], ["Fr", "6c", 0, 0, 0.1409], ["Fr", "6c", 0, 0, 0.2835], ["Cu", "3b", 0, 0, 0.5], ["Sb", "6c", 0, 0, 0.416]], "relaxed_in": "r²SCAN+rVV10", "starting_structure": "a guess, made by putting other elements into another crystal's structure, with its cell estimated from like compounds, by learned potentials and a fit to DFT's volumes"}, "values": {"mean_charges_e": {"Fr": 0.64, "Cu": -0.32, "Sb": -1.45}, "mean_basin_volumes_Å3": {"Fr": 44.5, "Cu": 25.9, "Sb": 57.7}}, "ground_state": {"method": "r²SCAN+rVV10", "program": "our DFT code", "energy_above_hull_meV_per_atom": 0, "magnetic_order": "none"}, "run_times": {"this_property": ["Our DFT code, r²SCAN+rVV10 single point with Bader charges (8 atoms, 108 k-points): 71 s on 4 vCPUs (Intel Xeon)."]}}